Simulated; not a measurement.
{"formula": "AgMg4(AsO4)3", "space_group": "I-42d", "property": "effective masses", "method": {"name": "r²SCAN without spin–orbit coupling or phonons, as the bare bands' conductivity masses, averaged over each edge's carriers at 300 K", "program": "The DFT code and BoltzTraP2 26.3.1", "known_error": "We have no test on bands as narrow as its holes', whose masses depend strongly on the functional, and whose real carriers often hop as small polarons, while in our tests the electrons' masses of 12 semiconductors were 8% off HSE06's."}, "notes": ["A carrier's mass is the harmonic mean over directions.", "The distance to the next band is the least at one k-point, among the states within 0.1 eV of the edge.", "Values are capped at 50 mₑ. A heavier mass is only rough, and the interpolation's noise can make it far too light.", "Coordinates of k are in the reciprocal axes of the conventional cell.", "The remaining notes are on the crystal's structure and ground state.", "r²SCAN puts Cu's and Ag's filled d levels too high, so such a compound's gap is typically 0.8 to 1.5 eV too narrow, and can close."], "values": {"electron_mass_mₑ": 0.4, "electron_masses_by_direction_mₑ": {"in the ab plane": 0.39, "along c": 0.43}, "electron_density_of_states_mass_mₑ": 0.4, "effective_density_of_conduction_states_at_300_K_per_cm3": 6.2e+18, "conduction_bottom_at": "Γ", "distance_to_the_next_conduction_band_eV": 1.52, "hole_mass_mₑ": 9.6, "hole_masses_by_direction_mₑ": {"in the ab plane": 6.7, "along c": "over 50"}, "hole_density_of_states_mass_mₑ": 13, "effective_density_of_valence_states_at_300_K_per_cm3": 1.2e+21, "valence_top_at": "near k = (0.43, 0.43, 0)", "distance_to_the_next_valence_band_eV": 0.0}, "structure": {"cell": {"a": 6.813, "c": 19.459}, "sites": [["Ag", "4a", 0, 0, 0], ["Mg", "8c", 0, 0, 0.2704], ["Mg", "8d", 0.2583, 0.25, 0.125], ["As", "4b", 0, 0, 0.5], ["As", "8d", 0.841, 0.25, 0.125], ["O", "16e", 0.0055, 0.1977, 0.1887], ["O", "16e", 0.0479, 0.2162, 0.3503], ["O", "16e", 0.0617, 0.2064, 0.5432]], "relaxed_in": "r²SCAN", "starting_structure": "a guess, made by putting other elements into another crystal's structure, and relaxing or resizing it with learned potentials"}, "ground_state": {"method": "r²SCAN", "program": "dft", "energy_above_hull_meV_per_atom": 0, "magnetic_order": "none"}, "notes_on_the_results": {"notes": ["Holes, whose edge lies at a point near k = (0.43, 0.43, 0): 6.72 mₑ in the ab plane and 66 along c, with a harmonic mean of 9.58. Their density-of-states mass, with all bands and valleys, is 13.0 mₑ. At the edge's own wavevector, the next band lies 0.04 eV lower. Among the states within 0.1 eV of the edge, that vertical distance falls to zero."]}, "run_times": {"this_property": ["r²SCAN single point with band energies, 6 runs (40 atoms, 32 k-points): from 16 s (bands at 16 k-points) to 2.9 min (bands at 320 k-points) on 16 vCPUs (AMD EPYC), summing to 8.4 min.", "r²SCAN single point with band energies (40 atoms, 32 k-points, bands at 1 k-point): 23 s on 4 vCPUs (AMD EPYC).", "BoltzTraP2, band interpolation and Boltzmann transport (40 atoms, 7 bands, 257 irreducible k-points): 7 s on 4 vCPUs (AMD EPYC).", "Together these used 2.3 vCPU-hours."]}}